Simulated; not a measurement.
{"formula": "NbRuTe4", "space_group": "Pmn2_1", "property": "Bader charges", "method": {"name": "r²SCAN+rVV10, with Bader's analysis of the density", "program": "our DFT code", "known_error": "In our tests on over 100 crystals, our DFT code's and VASP's mean charges of an element differed by 0.01 e in the median, and by about 0.3 e at most, in perchlorates, where our DFT code's match a calculation with all the electrons."}, "notes": ["Sites are numbered by element in the order of the structure's list, and are given only where an element's atoms differ by 0.05 e or more.", "A Bader charge is not an oxidation state: in a salt it's usually smaller, and in an alloy it also counts how the atoms share the space.", "Our own script averages the atoms' charges, and gives any maximum of the density on a bond between two like atoms of a non-metal or metalloid to those atoms.", "Electrons between the atoms, as in an electride, count as an atom's unless the density has a maximum there.", "The values leave out spin–orbit coupling."], "values": {"mean_charges_e": {"Ru": -0.19, "Nb": 1.28, "Te": -0.27}, "charges_of_unlike_sites_e": {"Te1": 0.02, "Te2": -0.4, "Te3": -0.54, "Te4": -0.4, "Te5": -0.54, "Te6": -0.16, "Te7": 0.04, "Te8": -0.18}, "mean_basin_volumes_Å3": {"Ru": 16.9, "Nb": 14.7, "Te": 30.9}}, "structure": {"cell": {"a": 3.746, "b": 12.55, "c": 13.218}, "sites": [["Ru", "2a", 0, 0.0365, 0], ["Ru", "2a", 0, 0.2663, 0.4851], ["Nb", "2a", 0, 0.5523, 0.002], ["Nb", "2a", 0, 0.78, 0.4869], ["Te", "2a", 0, 0.0722, 0.3942], ["Te", "2a", 0, 0.1689, 0.8424], ["Te", "2a", 0, 0.344, 0.1039], ["Te", "2a", 0, 0.3962, 0.6463], ["Te", "2a", 0, 0.5719, 0.3893], ["Te", "2a", 0, 0.6908, 0.8474], ["Te", "2a", 0, 0.8424, 0.0892], ["Te", "2a", 0, 0.922, 0.6375]], "relaxed_in": "r²SCAN+rVV10", "starting_structure": "a guess, made by putting other elements into another crystal's structure, and relaxing or resizing it with learned potentials"}, "ground_state": {"method": "r²SCAN+rVV10", "program": "our DFT code", "energy_above_hull_meV_per_atom": 39, "magnetic_order": "none"}, "run_times": {"this_property": ["Our DFT code, r²SCAN+rVV10 single point with Bader charges (24 atoms, 144 k-points): 1.9 min on 16 vCPUs (Intel Xeon)."]}}